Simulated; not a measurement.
{"material": "Cmcm BaZnOS(010) on I4/mmm OsAl₂(001)", "family": "junctions of semiconductors and insulators", "design": {"substrate": "OsAl2", "film": "BaZnOS", "fit": 1}, "method": "One abrupt interface between two stoichiometric slabs in vacuum, at 0 K, with the film strained to the substrate. Indices are on the axes of each space group's standard setting. Each crystal was relaxed beforehand in r²SCAN+rVV10 in VASP. The learned potential PET-MAD ranked its faces and endings, and with D3 chose the arrangement, and but for magnetic metals and some other magnets set the film's thinning and inner displacements and each slab's far face, which DFT holds as they are. r²SCAN+rVV10 in our DFT code (PAW, 480 eV, dipole correction) relaxed up to 6 Å on each side of the interface, and the same atoms of each slab alone, for up to three pairs of endings. The values are those of the pair with the highest work of separation less the cost of its two cuts, which is the potential's less what the bare slabs gain in DFT. Band edges are those of the unstrained bulk crystals in HSE06, plus any spin–orbit shift from r²SCAN in VASP, lined up by the atoms' potentials in each slab's middle, and followed to the interface along any field there.", "check_against_measurements": {"summary": "The valence offsets were compared with published measurements on 103 pairs, whatever face was measured, and the conduction offsets on 40, many of them derived from measured gaps. They were 0.91 and 0.93 eV off (root mean square). Half of the valence offsets were within 0.38 eV, but 19 missed by over 1 eV, and the worst by 3.9 eV. Sorted afterwards, those with a face that is said to be made neutral by a partly filled plane, or with a warning of a field, did no better than predicting no change, and those with a gap of over 6 eV were about 1.2 eV off. The work and the dipole are unchecked. About a fifth of the library was added after this comparison: most of its magnets, ordered alloys and semimetals, every crystal of over 24 atoms, and those with Pr, Nd or a noble gas.", "properties": {"valence offset": {"bar": "missed, with a mean error in a change of 0.92 eV, against a bar of 0.35 and 1.76 for predicting no change", "least_change_taken_as_resolved": "0.95 eV"}, "conduction offset": {"bar": "missed, with a mean error in a change of 0.70 eV, against a bar of 0.35 and 1.42 for predicting no change", "least_change_taken_as_resolved": "0.95 eV"}}}, "known_limit": "Our DFT code often warns that a k-mesh, which is shifted off Γ, lacks the crystal's symmetry. For 107 bulk crystals with that warning, the HSE06 gaps were within 0.1 eV of VASP's. Its effect on the slabs is untested.", "warnings": ["Nothing tests how far the two crystals would react in time, or whether this interface could be grown. Other faces, endings or oxygen contents can give very different values."], "caution": "Some of these results are doubtful; see the notes after them.", "substrate": {"formula": "OsAl2", "space_group": "I4/mmm", "lattice_lengths_A": [3.149, 3.149, 8.285], "face": "(001)", "cells_in_the_ending": 1, "outer_planes_before_relaxing": "Al, Os at 1.3 Å, Al at 2.7 Å", "on_the_relaxed_bare_face": "each element's outermost atom lies at a depth of 0.0 Å for Al and 1.3 Å for Os", "hse06_gap_eV": 1.03, "r2scan_rvv10_gap_without_spin_orbit_coupling_eV": 0.5, "spin_orbit_coupling_included": true, "bare_ionisation_energy_eV": 3.88, "bare_electron_affinity_eV": 2.84}, "film": {"formula": "BaZnOS", "space_group": "Cmcm", "lattice_lengths_A": [3.932, 12.838, 6.094], "face": "(010)", "cells_in_the_ending": 1, "outer_planes_before_relaxing": "S, BaZn at 1.2 Å, O₂ at 2.5 Å", "on_the_relaxed_bare_face": "each element's outermost atom lies at a depth of 0.0 Å for S, 1.2 Å for Ba, 1.2 Å for Zn and 2.5 Å for O", "note": "The lattice lengths are the unstrained crystal's, and the bare levels the strained film's.", "hse06_gap_eV": 3.38, "r2scan_rvv10_gap_without_spin_orbit_coupling_eV": 2.62, "spin_orbit_coupling_included": true, "bare_ionisation_energy_eV": 6.37, "bare_electron_affinity_eV": 2.99}, "fit": "3 cells of BaZnOS(010) on 7 of OsAl₂(001), with [10-1] along [2-10], in 69.4 Å² and 198 atoms; the film is strained by +1.5% and −4.8% in the plane and +2.3% along its normal", "values": {"valence_offset_eV": -2.29, "conduction_offset_eV": 0.05, "work_of_separation_J_per_m2": 1.07, "shortest_distance_across_A": 2.36, "interface_dipole_eV": 0.2, "alignment": "between types I and II, as the two conduction edges are nearly level"}, "standard_errors": {}, "definitions": {"valence_offset_eV": "The film's valence edge less the substrate's.", "conduction_offset_eV": "The film's conduction edge less the substrate's.", "work_of_separation_J_per_m2": "The energy to part the interface into two relaxed slabs, with the film still strained.", "shortest_distance_across_A": "The shortest distance between an atom of the substrate and one of the film.", "interface_dipole_eV": "How far joining raises the film's levels against the substrate's, from where a common vacuum level puts them."}, "search": ["the learned potential PET-MAD, with D3's dispersion, relaxed 32 placings, and has a work of separation of 0.93 J/m² for this one", "OsAl₂ ends, before relaxing and in one cell of its face, in Al, Os at 1.3 Å, Al at 2.7 Å", "BaZnOS ends, before relaxing and in one cell of its face, in S, BaZn at 1.2 Å, O₂ at 2.5 Å"], "other_endings": [], "bonding": "shortest distance across 2.36 Å (S–Al, the film's atom first); contacts within 1.17 times their covalent radii and 0.7 Å of both atoms' shortest: S–Al 2.9 per nm² at 2.36 Å, Ba–Al 5.8 per nm² at 3.72–3.74 Å", "structure": {"cell_A": [[3.149, 6.298, 0.0], [-9.447, 3.149, 0.0], [0.0, 0.0, 57.6]], "symbols": "Al Os Al Al Os Al Al Os Al Al Os Al Al Os Al Al Os Al Al Os Al Al Os Al Al Os Al Al Os Al Al Os Al Al Os Al Al Os Al Al Os Al Al Os Al Al Os Al Al Os Al Al Os Al Al Os Al Al Os Al Al Os Al Al Os Al Al Os Al Al Os Al Al Os Al Al Os Al Al Os Al Al Os Al Al Os Al Al Os Al Al Os Al Al Os Al Al Os Al Al Os Al Al Os Al Al Os Al Al Os Al Al Os Al Al Os Al Al Os Al Al Os Al Al Os Al S Ba Zn O O Zn Ba S S Ba Zn O O Zn Ba S S Ba Zn O O Zn Ba S S Ba Zn O O Zn Ba S S Ba Zn O O Zn Ba S S Ba Zn O O Zn Ba S S Ba Zn O O Zn Ba S S Ba Zn O O Zn Ba S S Ba Zn O O Zn Ba S", "substrate_atoms": 126, "positions_from_the_learned_potential_A": [[-6.29, 3.15, 6.93], [-4.72, 4.72, 8.25], [-6.29, 3.15, 9.57], [-4.72, 4.72, 11.05], [-6.3, 3.15, 12.35], [-4.72, 4.72, 13.69], [-6.3, 3.15, 15.16], [-4.72, 4.72, 16.49], [-6.3, 3.15, 17.83], [-4.72, 4.72, 19.3], [-6.3, 3.15, 20.64], [-4.72, 4.72, 21.97], [-6.3, 3.15, 23.44], [-4.72, 4.72, 24.78], [-6.3, 3.16, 26.1], [-4.72, 4.72, 27.61], [-6.31, 3.16, 28.83], [-4.72, 4.72, 30.29], [-6.29, 6.3, 6.93], [-4.72, 7.87, 8.25], [-6.29, 6.3, 9.57], [-4.72, 7.87, 11.05], [-6.3, 6.3, 12.35], [-4.72, 7.87, 13.69], [-6.3, 6.3, 15.16], [-4.72, 7.87, 16.49], [-6.3, 6.3, 17.83], [-4.72, 7.87, 19.3], [-6.3, 6.3, 20.64], [-4.72, 7.87, 21.97], [-6.3, 6.3, 23.44], [-4.72, 7.87, 24.78], [-6.3, 6.3, 26.08], [-4.73, 7.86, 27.57], [-6.29, 6.31, 28.96], [-4.62, 7.87, 30.22], [-3.14, 3.15, 6.93], [-1.57, 4.72, 8.25], [-3.15, 3.15, 9.57], [-1.57, 4.72, 11.05], [-3.15, 3.15, 12.35], [-1.57, 4.72, 13.69], [-3.15, 3.15, 15.16], [-1.57, 4.72, 16.49], [-3.15, 3.15, 17.83], [-1.57, 4.72, 19.3], [-3.15, 3.15, 20.64], [-1.57, 4.72, 21.97], [-3.15, 3.15, 23.44], [-1.57, 4.72, 24.78], [-3.15, 3.15, 26.09], [-1.58, 4.7, 27.59], [-3.16, 3.14, 28.96], [-1.54, 4.72, 30.27], [-3.14, 6.3, 6.93], [-4.72, 1.57, 8.25], [-3.15, 6.3, 9.57], [-4.72, 1.58, 11.05], [-3.15, 6.3, 12.35], [-4.72, 1.57, 13.69], [-3.15, 6.3, 15.16], [-4.72, 1.57, 16.49], [-3.15, 6.3, 17.83], [-4.72, 1.57, 19.3], [-3.15, 6.3, 20.64], [-4.72, 1.57, 21.97], [-3.15, 6.3, 23.44], [-4.72, 1.57, 24.78], [-3.15, 6.29, 26.1], [-4.72, 1.59, 27.57], [-3.13, 6.28, 28.83], [-1.68, 7.87, 30.22], [-9.44, 3.15, 6.93], [-7.87, 4.72, 8.25], [-9.44, 3.15, 9.57], [-7.87, 4.72, 11.05], [-9.45, 3.15, 12.35], [-7.87, 4.72, 13.69], [-9.45, 3.15, 15.16], [-7.87, 4.72, 16.49], [-9.45, 3.15, 17.83], [-7.87, 4.72, 19.3], [-9.45, 3.15, 20.64], [-7.87, 4.72, 21.97], [-9.45, 3.15, 23.44], [-7.87, 4.72, 24.78], [0.0, 0.01, 26.1], [-7.87, 4.75, 27.59], [-9.44, 3.15, 28.85], [-7.91, 4.73, 30.27], [0.01, 3.15, 6.93], [1.58, 4.72, 8.25], [0.0, 3.15, 9.57], [1.58, 4.72, 11.05], [0.0, 3.15, 12.35], [1.57, 4.72, 13.69], [0.0, 3.15, 15.16], [1.57, 4.72, 16.49], [0.0, 3.15, 17.83], [1.57, 4.72, 19.3], [0.0, 3.15, 20.64], [1.57, 4.72, 21.97], [0.0, 3.15, 23.44], [1.57, 4.72, 24.78], [-0.0, 3.15, 26.09], [1.58, 4.72, 27.59], [-0.0, 3.15, 28.86], [1.57, 4.74, 30.23], [0.01, 6.3, 6.93], [-1.57, 1.57, 8.25], [0.0, 6.3, 9.57], [-1.57, 1.58, 11.05], [0.0, 6.3, 12.35], [-1.57, 1.57, 13.69], [0.0, 6.3, 15.16], [-1.57, 1.57, 16.49], [0.0, 6.3, 17.83], [-1.57, 1.57, 19.3], [0.0, 6.3, 20.64], [-1.57, 1.57, 21.97], [0.0, 6.3, 23.44], [-1.57, 1.57, 24.78], [-0.0, 6.3, 26.1], [-1.58, 1.58, 27.59], [-0.01, 6.3, 28.85], [-1.58, 1.55, 30.24], [-5.75, 6.3, 50.67], [-3.12, 7.87, 49.48], [-4.7, 4.73, 49.43], [-3.36, 5.53, 48.13], [-6.04, 3.92, 48.14], [-7.32, 3.15, 46.84], [-5.75, 6.31, 46.72], [-3.12, 7.88, 45.58], [-4.7, 4.73, 44.11], [-2.07, 6.3, 42.99], [-5.75, 6.31, 42.83], [-4.43, 7.09, 41.56], [-7.06, 5.52, 41.56], [-3.12, 7.88, 40.29], [-6.8, 7.88, 40.13], [-2.07, 6.3, 39.01], [-5.76, 6.28, 37.55], [-3.13, 7.88, 36.51], [-4.7, 4.73, 36.26], [-3.45, 5.54, 34.98], [-5.96, 3.92, 34.98], [-7.25, 3.1, 33.78], [-5.77, 6.27, 33.47], [-3.13, 7.88, 32.37], [1.6, 6.3, 50.67], [-8.37, 4.72, 49.48], [-6.8, 7.88, 49.43], [-5.46, 8.68, 48.13], [1.3, 3.92, 48.14], [0.02, 3.15, 46.84], [1.6, 6.31, 46.72], [-8.37, 4.73, 45.58], [-6.8, 7.88, 44.11], [-7.32, 3.15, 42.99], [1.6, 6.31, 42.83], [-0.23, 0.79, 41.56], [0.29, 5.52, 41.56], [-8.37, 4.73, 40.29], [-2.6, 1.58, 40.13], [-7.32, 3.15, 39.01], [1.6, 6.3, 37.48], [-8.37, 4.73, 36.46], [-6.77, 7.84, 36.25], [-5.47, 8.61, 34.96], [1.34, 3.94, 34.96], [0.02, 3.16, 33.72], [1.6, 6.3, 33.67], [-8.32, 4.68, 32.57], [-3.65, 3.16, 50.67], [-1.02, 4.72, 49.48], [-2.6, 1.58, 49.43], [-1.26, 2.38, 48.13], [-0.79, 7.07, 48.14], [-2.07, 6.3, 46.84], [-3.65, 3.16, 46.72], [-1.02, 4.73, 45.58], [-2.6, 1.58, 44.11], [0.03, 3.15, 42.99], [-3.65, 3.16, 42.83], [-2.33, 3.94, 41.56], [-4.96, 2.37, 41.56], [-1.02, 4.73, 40.29], [-4.7, 4.73, 40.13], [0.03, 3.15, 39.01], [-3.64, 3.17, 37.55], [-1.03, 4.73, 36.46], [-2.62, 1.62, 36.25], [-1.29, 2.36, 34.96], [-0.78, 7.14, 34.97], [-2.14, 6.35, 33.79], [-3.63, 3.17, 33.47], [-1.08, 4.77, 32.57]], "relaxed_positions_A": [[-6.29, 3.15, 6.93], [-4.72, 4.72, 8.25], [-6.29, 3.15, 9.57], [-4.72, 4.72, 11.05], [-6.3, 3.15, 12.35], [-4.72, 4.72, 13.69], [-6.3, 3.15, 15.16], [-4.72, 4.72, 16.49], [-6.3, 3.15, 17.83], [-4.72, 4.72, 19.3], [-6.3, 3.15, 20.64], [-4.72, 4.72, 21.97], [-6.3, 3.15, 23.44], [-4.72, 4.72, 24.78], [-6.3, 3.16, 26.13], [-4.72, 4.72, 27.63], [-6.32, 3.16, 28.85], [-4.72, 4.72, 30.38], [-6.29, 6.3, 6.93], [-4.72, 7.87, 8.25], [-6.29, 6.3, 9.57], [-4.72, 7.87, 11.05], [-6.3, 6.3, 12.35], [-4.72, 7.87, 13.69], [-6.3, 6.3, 15.16], [-4.72, 7.87, 16.49], [-6.3, 6.3, 17.83], [-4.72, 7.87, 19.3], [-6.3, 6.3, 20.64], [-4.72, 7.87, 21.97], [-6.3, 6.3, 23.44], [-4.72, 7.87, 24.78], [-6.29, 6.29, 26.12], [-4.72, 7.86, 27.57], [-6.28, 6.3, 28.91], [-4.66, 7.87, 30.22], [-3.14, 3.15, 6.93], [-1.57, 4.72, 8.25], [-3.15, 3.15, 9.57], [-1.57, 4.72, 11.05], [-3.15, 3.15, 12.35], [-1.57, 4.72, 13.69], [-3.15, 3.15, 15.16], [-1.57, 4.72, 16.49], [-3.15, 3.15, 17.83], [-1.57, 4.72, 19.3], [-3.15, 3.15, 20.64], [-1.57, 4.72, 21.97], [-3.15, 3.15, 23.44], [-1.57, 4.72, 24.78], [-3.15, 3.15, 26.12], [-1.58, 4.7, 27.6], [-3.17, 3.14, 28.92], [-1.57, 4.72, 30.29], [-3.14, 6.3, 6.93], [-4.72, 1.57, 8.25], [-3.15, 6.3, 9.57], [-4.72, 1.58, 11.05], [-3.15, 6.3, 12.35], [-4.72, 1.57, 13.69], [-3.15, 6.3, 15.16], [-4.72, 1.57, 16.49], [-3.15, 6.3, 17.83], [-4.72, 1.57, 19.3], [-3.15, 6.3, 20.64], [-4.72, 1.57, 21.97], [-3.15, 6.3, 23.44], [-4.72, 1.57, 24.78], [-3.15, 6.28, 26.13], [-4.73, 1.59, 27.57], [-3.12, 6.29, 28.85], [-1.64, 7.88, 30.23], [-9.44, 3.15, 6.93], [-7.87, 4.72, 8.25], [-9.44, 3.15, 9.57], [-7.87, 4.72, 11.05], [-9.45, 3.15, 12.35], [-7.87, 4.72, 13.69], [-9.45, 3.15, 15.16], [-7.87, 4.72, 16.49], [-9.45, 3.15, 17.83], [-7.87, 4.72, 19.3], [-9.45, 3.15, 20.64], [-7.87, 4.72, 21.97], [-9.45, 3.15, 23.44], [-7.87, 4.72, 24.78], [-0.01, 0.0, 26.13], [-7.87, 4.75, 27.59], [-9.44, 3.15, 28.84], [-7.87, 4.73, 30.29], [0.01, 3.15, 6.93], [1.58, 4.72, 8.25], [0.0, 3.15, 9.57], [1.58, 4.72, 11.05], [0.0, 3.15, 12.35], [1.57, 4.72, 13.69], [0.0, 3.15, 15.16], [1.57, 4.72, 16.49], [0.0, 3.15, 17.83], [1.57, 4.72, 19.3], [0.0, 3.15, 20.64], [1.57, 4.72, 21.97], [0.0, 3.15, 23.44], [1.57, 4.72, 24.78], [-0.0, 3.15, 26.12], [1.58, 4.71, 27.6], [0.0, 3.15, 28.9], [1.62, 4.75, 30.28], [0.01, 6.3, 6.93], [-1.57, 1.57, 8.25], [0.0, 6.3, 9.57], [-1.57, 1.58, 11.05], [0.0, 6.3, 12.35], [-1.57, 1.57, 13.69], [0.0, 6.3, 15.16], [-1.57, 1.57, 16.49], [0.0, 6.3, 17.83], [-1.57, 1.57, 19.3], [0.0, 6.3, 20.64], [-1.57, 1.57, 21.97], [0.0, 6.3, 23.44], [-1.57, 1.57, 24.78], [0.0, 6.3, 26.13], [-1.58, 1.59, 27.61], [-0.01, 6.29, 28.84], [-1.62, 1.55, 30.29], [-5.75, 6.3, 50.74], [-3.12, 7.87, 49.55], [-4.7, 4.73, 49.5], [-3.36, 5.53, 48.2], [-6.04, 3.92, 48.21], [-7.32, 3.15, 46.9], [-5.75, 6.3, 46.79], [-3.12, 7.87, 45.65], [-4.7, 4.73, 44.18], [-2.07, 6.3, 43.06], [-5.74, 6.3, 42.9], [-4.43, 7.08, 41.63], [-7.06, 5.51, 41.63], [-3.12, 7.88, 40.36], [-6.8, 7.87, 40.2], [-2.07, 6.3, 39.08], [-5.76, 6.3, 37.62], [-3.12, 7.87, 36.52], [-4.7, 4.72, 36.35], [-3.41, 5.52, 35.09], [-5.98, 3.93, 35.09], [-7.25, 3.12, 33.83], [-5.75, 6.29, 33.61], [-3.12, 7.87, 32.47], [1.6, 6.3, 50.74], [-8.37, 4.72, 49.55], [-6.8, 7.88, 49.5], [-5.46, 8.68, 48.2], [1.31, 3.92, 48.21], [0.03, 3.15, 46.9], [1.6, 6.3, 46.79], [-8.37, 4.72, 45.65], [-6.8, 7.87, 44.18], [-7.32, 3.15, 43.06], [1.6, 6.3, 42.9], [-0.23, 0.79, 41.63], [0.29, 5.51, 41.63], [-8.37, 4.73, 40.36], [-2.6, 1.58, 40.2], [-7.32, 3.15, 39.08], [1.6, 6.3, 37.59], [-8.37, 4.72, 36.48], [-6.79, 7.86, 36.31], [-5.47, 8.65, 35.06], [1.33, 3.94, 35.05], [0.02, 3.15, 33.77], [1.6, 6.3, 33.66], [-8.32, 4.69, 32.6], [-3.65, 3.15, 50.74], [-1.02, 4.72, 49.55], [-2.6, 1.58, 49.5], [-1.26, 2.38, 48.2], [-0.79, 7.07, 48.21], [-2.07, 6.3, 46.9], [-3.65, 3.15, 46.79], [-1.02, 4.72, 45.65], [-2.6, 1.58, 44.18], [0.03, 3.15, 43.06], [-3.65, 3.15, 42.9], [-2.33, 3.94, 41.63], [-4.96, 2.37, 41.63], [-1.02, 4.73, 40.36], [-4.7, 4.73, 40.2], [0.03, 3.15, 39.08], [-3.63, 3.15, 37.62], [-1.02, 4.72, 36.48], [-2.6, 1.58, 36.31], [-1.28, 2.35, 35.05], [-0.78, 7.1, 35.06], [-2.14, 6.33, 33.84], [-3.64, 3.16, 33.6], [-1.08, 4.76, 32.6]], "largest_force_eV_per_A": 0.02}, "notes_on_the_results": {"warnings": ["The slab of OsAl₂ carries a field, by which its levels are put 0.13 eV higher at the interface than in its middle. The values are less sure for that.", "Alone, the slab of OsAl₂ has states deep in its gap, as a face that isn't fully reconstructed does. Its bare levels, the dipole and the work may therefore be far from a real surface's, and so may the line-up where the crystals hardly bond.", "The joined cell has next to no gap in r²SCAN, so the offsets depend on how the states there are filled."]}, "run_times": ["structure search with the learned potential PET-MAD and D3 (198 atoms): 223 s on 16 vCPUs (AMD EPYC).", "r²SCAN+rVV10 potentials and edges of a bulk crystal in our DFT code, 2 runs (3 to 8 atoms): 3 to 7 s each on 16 vCPUs (AMD EPYC, Intel Xeon).", "HSE06 band edges of a bulk crystal in our DFT code, 2 runs (3 to 8 atoms): 5 to 10 s each on 16 vCPUs (AMD EPYC).", "r²SCAN+rVV10 relaxation of a slab in our DFT code, 3 runs (72 to 198 atoms): 22 to 714 s each on 16 vCPUs (AMD EPYC, Intel Xeon).", "r²SCAN+rVV10 single point of a slab in our DFT code, 3 runs (72 to 198 atoms): 59 to 235 s each on 16 vCPUs (Intel Xeon)."]}